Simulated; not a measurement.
{"series": "Adsorption of ammonia and the methylamines on β-Si₃N₄(0001) with 6.0 NH₂ and 6.0 NH per nm²", "what_changes": "the number of methyl groups", "about": "These values are gathered from the members' own records, and the series may have further members that aren't given here. A pair of members is compared in the methods that have both. The methods disagree on it if two put it in opposite orders, each by more than any stated margin, and it's otherwise too close to tell if one is within that margin. Signs are counted likewise. A percentage is null where the mean size is within the margin. Agreement between methods doesn't show that they're right.", "quantities": [{"quantity": "adsorption energy, in eV", "methods_and_checks": ["Plane-wave PAW DFT, with one adsorbate in a periodic slab's cell. A learned potential proposed the poses, r²SCAN+rVV10 relaxed the best, and the other functionals took its lowest structure, which they relaxed again on metals and left as it was elsewhere, so another form may be lower in them. Each value is for the lowest structure found in which the adsorbate stays whole, counted from the clean slab and the free adsorbate, and is negative for binding. A member that reacted in every start, or in effect in its lowest structure, is missing. Reactions weren't searched for and no barrier was calculated, so a member with no remark on a lower product may be only metastable too. Members can also differ in their cell, as each one's coverage shows, and unlike surfaces in their slab's thickness and in how fully they're ended."], "members": [{"member": "NH3", "note": "0.7 per nm²; hydrogen-bonded; its class is unchecked against measurements", "r²SCAN+rVV10": -0.3, "rev-vdW-DF2": -0.24, "RPBE-D3": -0.31, "HSE06-D3": -0.29, "ωB97M-V": -0.27}, {"member": "MeNH2", "note": "0.7 per nm²; hydrogen-bonded; its class is unchecked against measurements", "r²SCAN+rVV10": -0.35, "rev-vdW-DF2": -0.29, "RPBE-D3": -0.36, "HSE06-D3": -0.34, "ωB97M-V": -0.34}, {"member": "HNMe2", "note": "0.7 per nm²; hydrogen-bonded; its class is unchecked against measurements", "r²SCAN+rVV10": -0.41, "rev-vdW-DF2": -0.35, "RPBE-D3": -0.43, "HSE06-D3": -0.41, "ωB97M-V": -0.41}, {"member": "NMe3", "note": "0.7 per nm²; hydrogen-bonded; its class is unchecked against measurements", "r²SCAN+rVV10": -0.39, "rev-vdW-DF2": -0.34, "RPBE-D3": -0.4, "HSE06-D3": -0.4, "ωB97M-V": -0.41}], "agreement": {"margin": 0.05, "all methods": {"on_each_member's_sign": {"agree": 4, "disagree": 0}, "on_each_pair's_order": {"agree": 3, "disagree": 0, "too_close_to_tell": 3}}, "rev-vdW-DF2 against r²SCAN+rVV10": {"on_each_member's_sign": {"agree": 4, "disagree": 0}, "on_each_pair's_order": {"agree": 3, "disagree": 0, "too_close_to_tell": 3}, "mean_difference": 0.0575, "mean_absolute_difference_as_percent_of_the_mean_size": 15.9, "mean_absolute_difference_in_changes_between_members_as_percent_of_their_mean_size": 8.1}, "RPBE-D3 against r²SCAN+rVV10": {"on_each_member's_sign": {"agree": 4, "disagree": 0}, "on_each_pair's_order": {"agree": 3, "disagree": 0, "too_close_to_tell": 3}, "mean_difference": -0.0125, "mean_absolute_difference_as_percent_of_the_mean_size": 3.4, "mean_absolute_difference_in_changes_between_members_as_percent_of_their_mean_size": 8.1}, "HSE06-D3 against r²SCAN+rVV10": {"on_each_member's_sign": {"agree": 4, "disagree": 0}, "on_each_pair's_order": {"agree": 3, "disagree": 0, "too_close_to_tell": 3}, "mean_difference": 0.0025, "mean_absolute_difference_as_percent_of_the_mean_size": 2.1, "mean_absolute_difference_in_changes_between_members_as_percent_of_their_mean_size": 18.9}, "ωB97M-V against r²SCAN+rVV10": {"on_each_member's_sign": {"agree": 4, "disagree": 0}, "on_each_pair's_order": {"agree": 3, "disagree": 0, "too_close_to_tell": 3}, "mean_difference": 0.005, "mean_absolute_difference_as_percent_of_the_mean_size": 4.1, "mean_absolute_difference_in_changes_between_members_as_percent_of_their_mean_size": 43.2}}}]}